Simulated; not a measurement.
{"material": "Pnnm InS(101) on P2₁/m V₂O₅(001)", "family": "junctions of semiconductors and insulators", "design": {"substrate": "V2O5", "film": "InS", "fit": 1}, "method": "One abrupt interface between two stoichiometric slabs in vacuum, at 0 K, with the film strained to the substrate. Indices are on the axes of each space group's standard setting. Each crystal was relaxed beforehand in r²SCAN+rVV10 in VASP. The learned potential PET-MAD ranked its faces and endings, and with D3 chose the arrangement, and but for magnetic metals and some other magnets set the film's thinning and inner displacements and each slab's far face, which DFT holds as they are. r²SCAN+rVV10 in our DFT code (PAW, 480 eV, dipole correction) relaxed up to 6 Å on each side of the interface, and the same atoms of each slab alone, for up to three pairs of endings. The values are those of the pair with the highest work of separation less the cost of its two cuts, which is the potential's less what the bare slabs gain in DFT. Band edges are those of the unstrained bulk crystals in HSE06, plus any spin–orbit shift from r²SCAN in VASP, lined up by the atoms' potentials in each slab's middle, and followed to the interface along any field there.", "check_against_measurements": {"summary": "The valence offsets were compared with published measurements on 103 pairs, whatever face was measured, and the conduction offsets on 40, many of them derived from measured gaps. They were 0.91 and 0.93 eV off (root mean square). Half of the valence offsets were within 0.38 eV, but 19 missed by over 1 eV, and the worst by 3.9 eV. Sorted afterwards, those with a face that is said to be made neutral by a partly filled plane, or with a warning of a field, did no better than predicting no change, and those with a gap of over 6 eV were about 1.2 eV off. The work and the dipole are unchecked. About a fifth of the library was added after this comparison: most of its magnets, ordered alloys and semimetals, every crystal of over 24 atoms, and those with Pr, Nd or a noble gas.", "properties": {"valence offset": {"bar": "missed, with a mean error in a change of 0.92 eV, against a bar of 0.35 and 1.76 for predicting no change", "least_change_taken_as_resolved": "0.95 eV"}, "conduction offset": {"bar": "missed, with a mean error in a change of 0.70 eV, against a bar of 0.35 and 1.42 for predicting no change", "least_change_taken_as_resolved": "0.95 eV"}}}, "warnings": ["Nothing tests how far the two crystals would react in time, or whether this interface could be grown. Other faces, endings or oxygen contents can give very different values."], "caution": "Some of these results are doubtful; see the notes after them.", "substrate": {"formula": "V2O5", "space_group": "P2_1/m", "lattice_lengths_A": [6.248, 3.549, 6.996], "face": "(001)", "cells_in_the_ending": 1, "outer_planes_before_relaxing": "O, VO at 1.5 Å, O₂ at 2.2 Å, V at 2.8 Å", "on_the_relaxed_bare_face": "each element's outermost atom lies at a depth of 0.0 Å for O and 1.5 Å for V", "hse06_gap_eV": 2.83, "r2scan_rvv10_gap_without_spin_orbit_coupling_eV": 1.75, "spin_orbit_coupling_included": false, "bare_ionisation_energy_eV": 9.77, "bare_electron_affinity_eV": 6.94}, "film": {"formula": "InS", "space_group": "Pnnm", "lattice_lengths_A": [4.488, 10.7, 3.954], "face": "(101)", "cells_in_the_ending": 1, "outer_planes_before_relaxing": "In₂, S₄ at 0.4 Å, In₂ at 0.7 Å, In₂ at 3.0 Å", "on_the_relaxed_bare_face": "each element's outermost atom lies at a depth of 0.0 Å for S and 0.3 Å for In", "note": "The lattice lengths are the unstrained crystal's, and the bare levels the strained film's.", "hse06_gap_eV": 1.89, "r2scan_rvv10_gap_without_spin_orbit_coupling_eV": 1.48, "spin_orbit_coupling_included": true, "bare_ionisation_energy_eV": 5.91, "bare_electron_affinity_eV": 4.03}, "fit": "1 cell of InS(101) on 3 of V₂O₅(001), with [10-1] along [100], in 66.5 Å² and 190 atoms; the film is strained by +4.5% and −0.5% in the plane and −0.9% along its normal", "values": {"valence_offset_eV": 2.34, "conduction_offset_eV": 1.39, "work_of_separation_J_per_m2": 0.33, "shortest_distance_across_A": 2.43, "interface_dipole_eV": -1.52, "alignment": "staggered (type II), with the lower conduction edge in V₂O₅ and the higher valence edge in InS"}, "standard_errors": {"valence_offset_eV": 0.2, "conduction_offset_eV": 0.2, "interface_dipole_eV": 0.2}, "definitions": {"valence_offset_eV": "The film's valence edge less the substrate's.", "conduction_offset_eV": "The film's conduction edge less the substrate's.", "work_of_separation_J_per_m2": "The energy to part the interface into two relaxed slabs, with the film still strained.", "shortest_distance_across_A": "The shortest distance between an atom of the substrate and one of the film.", "interface_dipole_eV": "How far joining raises the film's levels against the substrate's, from where a common vacuum level puts them.", "standard_errors": "Rough allowances for tied endings, a field in a slab, charge in r²SCAN's bands or a semimetal's gap on the k-mesh. They aren't statistical, and leave out the method's own error."}, "search": ["the learned potential PET-MAD, with D3's dispersion, relaxed 32 placings, and has a work of separation of 0.63 J/m² for this one", "V₂O₅ ends, before relaxing and in one cell of its face, in O, VO at 1.5 Å, O₂ at 2.2 Å, V at 2.8 Å", "InS ends, before relaxing and in one cell of its face, in In₂, S₄ at 0.4 Å, In₂ at 0.7 Å, In₂ at 3.0 Å"], "other_endings": [], "bonding": "shortest distance across 2.43 Å (In–O, the film's atom first); contacts within 1.17 times their covalent radii and 0.7 Å of both atoms' shortest: In–O 3.0 per nm² at 2.43 Å", "structure": {"cell_A": [[0.0, 6.248, 0.0], [-10.647, 0.0, 0.0], [0.0, 0.0, 57.6]], "symbols": "O O V O O V O O V O O V O O O O V O O V O O V O O V O O O O V O O V O O V O O V O O O O V O O V O O V O O V O O O O V O O V O O V O O V O O O O V O O V O O V O O V O O O O V O O V O O V O O V O O O O V O O V O O V O O V O O O O V O O V O O V O O V O O In In S S S S In In In In S S S S In In In In S S S S In In In In S S S S In In In In S S S S In In In In S S S S In In In In S S S S In In In In S S S S In In", "substrate_atoms": 126, "positions_from_the_learned_potential_A": [[-4.43, 1.88, 6.99], [-4.44, 5.88, 8.38], [-4.43, 1.48, 8.5], [-6.21, 1.51, 9.11], [-4.44, 3.38, 9.24], [-4.44, 4.91, 9.8], [-6.21, 5.21, 10.26], [-4.44, 0.82, 10.74], [-6.21, 1.13, 11.18], [-6.21, 2.66, 11.71], [-4.44, 4.53, 11.89], [-6.21, 4.57, 12.49], [-6.21, 0.15, 12.62], [-4.44, 1.95, 13.99], [-6.21, 4.15, 14.0], [-4.44, 5.95, 15.37], [-4.44, 1.55, 15.51], [-6.21, 1.56, 16.11], [-4.44, 3.43, 16.27], [-4.44, 4.97, 16.8], [-6.21, 5.29, 17.27], [-4.44, 0.85, 17.71], [-6.21, 1.16, 18.18], [-6.21, 2.71, 18.71], [-4.44, 4.58, 18.87], [-6.21, 4.58, 19.47], [-6.21, 0.19, 19.61], [-4.44, 1.99, 20.98], [-6.21, 4.18, 20.99], [-4.42, 6.03, 22.39], [-4.43, 1.62, 22.49], [-6.21, 1.64, 23.12], [-4.43, 3.5, 23.25], [-4.43, 5.03, 23.78], [-6.21, 5.34, 24.26], [-4.43, 1.0, 24.75], [-6.21, 1.34, 25.12], [-6.21, 2.83, 25.73], [-4.45, 4.7, 25.84], [-6.22, 4.81, 26.41], [-6.2, 0.33, 26.6], [-6.23, 4.46, 27.99], [-0.88, 1.88, 6.99], [-0.89, 5.88, 8.38], [-0.89, 1.48, 8.5], [-2.66, 1.51, 9.11], [-0.89, 3.38, 9.24], [-0.89, 4.91, 9.8], [-2.66, 5.21, 10.26], [-0.89, 0.82, 10.74], [-2.67, 1.13, 11.18], [-2.66, 2.66, 11.71], [-0.89, 4.53, 11.89], [-2.66, 4.57, 12.49], [-2.66, 0.15, 12.62], [-0.89, 1.95, 13.99], [-2.66, 4.15, 14.0], [-0.89, 5.95, 15.37], [-0.89, 1.55, 15.51], [-2.66, 1.56, 16.11], [-0.89, 3.43, 16.27], [-0.89, 4.97, 16.8], [-2.66, 5.29, 17.27], [-0.89, 0.85, 17.71], [-2.66, 1.16, 18.18], [-2.66, 2.71, 18.71], [-0.89, 4.58, 18.87], [-2.66, 4.58, 19.47], [-2.66, 0.19, 19.61], [-0.89, 1.99, 20.98], [-2.66, 4.18, 20.99], [-0.88, 6.02, 22.4], [-0.89, 1.64, 22.5], [-2.65, 1.64, 23.12], [-0.88, 3.5, 23.27], [-0.9, 5.04, 23.8], [-2.66, 5.33, 24.28], [-0.89, 0.94, 24.78], [-2.66, 1.31, 25.15], [-2.66, 2.82, 25.73], [-0.89, 4.67, 25.92], [-2.69, 4.78, 26.45], [-2.67, 0.31, 26.62], [-2.8, 4.36, 27.99], [-7.98, 1.88, 6.99], [-7.99, 5.88, 8.38], [-7.98, 1.48, 8.5], [-9.76, 1.51, 9.11], [-7.99, 3.38, 9.24], [-7.99, 4.91, 9.8], [-9.76, 5.21, 10.26], [-7.99, 0.82, 10.74], [-9.76, 1.13, 11.18], [-9.76, 2.66, 11.71], [-7.99, 4.53, 11.89], [-9.76, 4.57, 12.49], [-9.76, 0.15, 12.62], [-7.99, 1.95, 13.99], [-9.76, 4.15, 14.0], [-7.99, 5.95, 15.37], [-7.99, 1.55, 15.51], [-9.76, 1.56, 16.11], [-7.99, 3.43, 16.27], [-7.99, 4.97, 16.8], [-9.76, 5.29, 17.27], [-7.99, 0.85, 17.71], [-9.76, 1.16, 18.18], [-9.76, 2.71, 18.71], [-7.99, 4.58, 18.87], [-9.76, 4.58, 19.47], [-9.76, 0.19, 19.61], [-7.99, 1.99, 20.98], [-9.76, 4.18, 20.99], [-8.0, 6.02, 22.39], [-7.99, 1.63, 22.49], [-9.76, 1.62, 23.12], [-7.99, 3.5, 23.25], [-7.98, 5.03, 23.79], [-9.76, 5.32, 24.31], [-7.98, 0.96, 24.76], [-9.76, 1.25, 25.14], [-9.76, 2.78, 25.66], [-7.97, 4.69, 25.83], [-9.77, 4.74, 26.42], [-9.74, 0.25, 26.67], [-9.63, 4.05, 27.88], [-0.64, 2.62, 50.32], [-3.58, 5.75, 50.32], [-6.33, 2.8, 50.6], [-8.54, 5.92, 50.61], [-3.09, 3.2, 50.48], [-1.13, 0.07, 50.48], [-8.61, 3.49, 50.16], [-6.26, 0.36, 50.17], [-0.65, 5.95, 47.97], [-3.57, 2.82, 47.98], [-6.35, 6.2, 47.58], [-8.51, 3.08, 47.57], [-3.11, 0.28, 47.58], [-1.11, 3.41, 47.58], [-8.75, 0.55, 47.24], [-6.11, 3.67, 47.24], [-0.73, 3.23, 45.02], [-3.5, 0.12, 45.02], [-6.39, 3.49, 44.67], [-8.46, 0.38, 44.68], [-3.15, 3.84, 44.62], [-1.08, 0.69, 44.62], [-8.81, 4.09, 44.28], [-6.05, 0.97, 44.27], [-0.73, 0.5, 42.08], [-3.5, 3.63, 42.08], [-6.39, 0.76, 41.73], [-8.46, 3.9, 41.74], [-3.15, 1.1, 41.68], [-1.08, 4.21, 41.68], [-8.81, 1.36, 41.34], [-6.05, 4.49, 41.33], [-0.73, 4.01, 39.14], [-3.5, 0.9, 39.15], [-6.39, 4.28, 38.79], [-8.46, 1.17, 38.8], [-3.15, 4.62, 38.74], [-1.08, 1.48, 38.74], [-8.81, 4.88, 38.4], [-6.05, 1.76, 38.39], [-0.73, 1.28, 36.2], [-3.5, 4.42, 36.21], [-6.39, 1.55, 35.85], [-8.46, 4.68, 35.86], [-3.15, 1.89, 35.8], [-1.08, 4.99, 35.8], [-8.81, 2.15, 35.46], [-6.05, 5.27, 35.45], [-0.84, 4.85, 33.1], [-3.46, 1.69, 33.05], [-6.41, 5.01, 32.96], [-8.5, 1.91, 32.96], [-3.27, 5.39, 32.99], [-1.01, 2.28, 33.05], [-8.84, 5.59, 32.68], [-6.09, 2.44, 32.47], [-0.82, 1.77, 30.5], [-3.36, 4.86, 30.31], [-6.56, 2.11, 29.94], [-8.45, 5.35, 30.2], [-3.23, 2.33, 30.31], [-0.98, 5.52, 30.34], [-9.0, 2.92, 29.77], [-6.01, 5.79, 29.88]], "relaxed_positions_A": [[-4.43, 1.88, 6.99], [-4.44, 5.88, 8.38], [-4.43, 1.48, 8.5], [-6.21, 1.51, 9.11], [-4.44, 3.38, 9.24], [-4.44, 4.91, 9.8], [-6.21, 5.21, 10.26], [-4.44, 0.82, 10.74], [-6.21, 1.13, 11.18], [-6.21, 2.66, 11.71], [-4.44, 4.53, 11.89], [-6.21, 4.57, 12.49], [-6.21, 0.15, 12.62], [-4.44, 1.95, 13.99], [-6.21, 4.15, 14.0], [-4.44, 5.95, 15.37], [-4.44, 1.55, 15.51], [-6.21, 1.56, 16.11], [-4.44, 3.43, 16.27], [-4.44, 4.97, 16.8], [-6.21, 5.29, 17.27], [-4.44, 0.85, 17.71], [-6.21, 1.16, 18.18], [-6.21, 2.71, 18.71], [-4.44, 4.58, 18.87], [-6.21, 4.58, 19.47], [-6.21, 0.19, 19.61], [-4.44, 1.99, 20.98], [-6.21, 4.18, 20.99], [-4.44, 6.02, 22.37], [-4.43, 1.63, 22.5], [-6.21, 1.63, 23.11], [-4.44, 3.5, 23.25], [-4.44, 5.04, 23.78], [-6.21, 5.34, 24.27], [-4.44, 0.96, 24.72], [-6.21, 1.28, 25.16], [-6.22, 2.8, 25.75], [-4.45, 4.68, 25.85], [-6.22, 4.7, 26.42], [-6.21, 0.3, 26.59], [-6.22, 4.42, 28.0], [-0.88, 1.88, 6.99], [-0.89, 5.88, 8.38], [-0.89, 1.48, 8.5], [-2.66, 1.51, 9.11], [-0.89, 3.38, 9.24], [-0.89, 4.91, 9.8], [-2.66, 5.21, 10.26], [-0.89, 0.82, 10.74], [-2.67, 1.13, 11.18], [-2.66, 2.66, 11.71], [-0.89, 4.53, 11.89], [-2.66, 4.57, 12.49], [-2.66, 0.15, 12.62], [-0.89, 1.95, 13.99], [-2.66, 4.15, 14.0], [-0.89, 5.95, 15.37], [-0.89, 1.55, 15.51], [-2.66, 1.56, 16.11], [-0.89, 3.43, 16.27], [-0.89, 4.97, 16.8], [-2.66, 5.29, 17.27], [-0.89, 0.85, 17.71], [-2.66, 1.16, 18.18], [-2.66, 2.71, 18.71], [-0.89, 4.58, 18.87], [-2.66, 4.58, 19.47], [-2.66, 0.19, 19.61], [-0.89, 1.99, 20.98], [-2.66, 4.18, 20.99], [-0.89, 6.01, 22.38], [-0.89, 1.63, 22.5], [-2.66, 1.63, 23.11], [-0.89, 3.5, 23.26], [-0.9, 5.04, 23.79], [-2.67, 5.34, 24.28], [-0.89, 0.92, 24.73], [-2.66, 1.26, 25.17], [-2.66, 2.79, 25.75], [-0.89, 4.66, 25.9], [-2.68, 4.69, 26.45], [-2.67, 0.28, 26.61], [-2.77, 4.33, 28.0], [-7.98, 1.88, 6.99], [-7.99, 5.88, 8.38], [-7.98, 1.48, 8.5], [-9.76, 1.51, 9.11], [-7.99, 3.38, 9.24], [-7.99, 4.91, 9.8], [-9.76, 5.21, 10.26], [-7.99, 0.82, 10.74], [-9.76, 1.13, 11.18], [-9.76, 2.66, 11.71], [-7.99, 4.53, 11.89], [-9.76, 4.57, 12.49], [-9.76, 0.15, 12.62], [-7.99, 1.95, 13.99], [-9.76, 4.15, 14.0], [-7.99, 5.95, 15.37], [-7.99, 1.55, 15.51], [-9.76, 1.56, 16.11], [-7.99, 3.43, 16.27], [-7.99, 4.97, 16.8], [-9.76, 5.29, 17.27], [-7.99, 0.85, 17.71], [-9.76, 1.16, 18.18], [-9.76, 2.71, 18.71], [-7.99, 4.58, 18.87], [-9.76, 4.58, 19.47], [-9.76, 0.19, 19.61], [-7.99, 1.99, 20.98], [-9.76, 4.18, 20.99], [-7.99, 6.01, 22.38], [-7.99, 1.63, 22.5], [-9.76, 1.62, 23.1], [-7.99, 3.5, 23.25], [-7.98, 5.04, 23.78], [-9.76, 5.33, 24.3], [-7.99, 0.93, 24.72], [-9.76, 1.21, 25.17], [-9.76, 2.76, 25.68], [-7.98, 4.66, 25.85], [-9.77, 4.66, 26.43], [-9.75, 0.24, 26.64], [-9.68, 4.05, 27.91], [-0.64, 2.59, 50.32], [-3.57, 5.72, 50.32], [-6.32, 2.77, 50.61], [-8.53, 5.89, 50.61], [-3.08, 3.17, 50.49], [-1.12, 0.05, 50.48], [-8.61, 3.46, 50.17], [-6.25, 0.34, 50.17], [-0.65, 5.92, 47.98], [-3.56, 2.8, 47.99], [-6.35, 6.17, 47.58], [-8.5, 3.05, 47.58], [-3.1, 0.25, 47.59], [-1.11, 3.38, 47.58], [-8.75, 0.52, 47.24], [-6.1, 3.64, 47.24], [-0.73, 3.2, 45.02], [-3.49, 0.09, 45.03], [-6.39, 3.47, 44.68], [-8.46, 0.35, 44.69], [-3.15, 3.81, 44.63], [-1.08, 0.66, 44.62], [-8.81, 4.06, 44.28], [-6.04, 0.94, 44.28], [-0.73, 0.47, 42.08], [-3.49, 3.61, 42.09], [-6.39, 0.74, 41.74], [-8.46, 3.87, 41.75], [-3.15, 1.08, 41.69], [-1.08, 4.18, 41.68], [-8.81, 1.33, 41.34], [-6.04, 4.46, 41.34], [-0.73, 3.99, 39.14], [-3.49, 0.87, 39.15], [-6.39, 4.25, 38.8], [-8.46, 1.14, 38.81], [-3.15, 4.59, 38.75], [-1.08, 1.45, 38.74], [-8.81, 4.85, 38.4], [-6.04, 1.73, 38.4], [-0.73, 1.26, 36.2], [-3.49, 4.39, 36.21], [-6.39, 1.52, 35.86], [-8.46, 4.65, 35.87], [-3.15, 1.86, 35.81], [-1.08, 4.97, 35.8], [-8.81, 2.12, 35.46], [-6.04, 5.25, 35.46], [-0.83, 4.82, 33.16], [-3.44, 1.67, 33.14], [-6.4, 5.0, 32.94], [-8.49, 1.91, 32.95], [-3.27, 5.36, 33.02], [-0.99, 2.25, 33.06], [-8.83, 5.61, 32.68], [-6.07, 2.45, 32.5], [-0.82, 1.77, 30.51], [-3.37, 4.85, 30.38], [-6.52, 2.11, 29.96], [-8.45, 5.35, 30.18], [-3.23, 2.32, 30.33], [-0.99, 5.51, 30.34], [-8.96, 2.88, 29.91], [-6.0, 5.8, 29.98]], "largest_force_eV_per_A": 0.034}, "notes_on_the_results": {"warnings": ["In r²SCAN's narrower gaps the two crystals' bands overlap, so charge that passes between them may make the offsets too small."]}, "run_times": ["structure search with the learned potential PET-MAD and D3 (190 atoms): 833 s on 16 vCPUs (AMD EPYC).", "r²SCAN+rVV10 potentials and edges of a bulk crystal in our DFT code, 2 runs (8 to 14 atoms): 6 to 10 s each on 16 vCPUs (AMD EPYC, Intel Xeon).", "HSE06 band edges of a bulk crystal in our DFT code, 2 runs (8 to 14 atoms): 8 to 11 s each on 16 vCPUs (AMD EPYC).", "r²SCAN+rVV10 relaxation of a slab in our DFT code, 3 runs (64 to 190 atoms): 67 to 1,114 s each on 16 vCPUs (AMD EPYC).", "r²SCAN+rVV10 single point of a slab in our DFT code, 3 runs (64 to 190 atoms): 26 to 604 s each on 16 vCPUs (AMD EPYC, Intel Xeon)."]}